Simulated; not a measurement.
{"subject": "Diffusion of Re along the coincidence interface of Ru(0001) with Ti-terminated TiN(111)", "series": ["Solutes and the host's own atoms diffusing along the coincidence interface of Ru(0001) with Ti-terminated TiN(111), in which the moving element changes", "Diffusion of Re along interfaces of Ru (hcp), in which the liner or cap changes"], "method": "Plane-wave PAW r²SCAN, at a cutoff of 510 eV, with no spin–orbit coupling, zero-point energy, tunnelling or entropy. The periodic cell has 187 sites and one defect, 10.8 Å from its images. Its size is fixed, as are the atoms at its second interface, 12.9 Å away through the Ru and 9.5 Å on the other side. The perfect crystal's cell has 96 sites, and meshes that are about as dense. A learned potential proposed the defect's forms and the hops between them, some of several atoms at once, from 4.5 Å into the Ru, where heights are negative, to 1.0 Å beyond the interface. The guest wasn't tried on the sites of the TiN or inside that, where it may lie lower. An optimiser of ours then relaxed on r²SCAN's forces the forms that might be lowest, and the forms and saddles of the lowest routes, aiming at 0.03 eV/Å, on 4 k-points and with a Gaussian smearing of 0.25 eV. Those runs had no spin. It passed by those of the host's hops that the potential, corrected by the case's DFT results, put about 0.3 eV or more under their route's top. Hops in which atoms pass from site to site in a ring round the cell were left out. Each relaxed hop was traced from end to end, in steps that move no atom by more than about 1 Å, so a short one may have no points but its ends and its top. No frequencies were calculated. Each energy is a single point on 25 k-points, with a search for lower electronic states, extrapolated from a smearing of 0.15 eV. There the program solves a few k-points and interpolates to the rest, and the search's trials take a coarser mesh. The other methods are such single points on r²SCAN's deciding structures, on 25 k-points, scaled to their own volume of Ru: PBEsol (480 eV, lengths × 0.9954) and RPBE (480 eV, lengths × 1.0116). Lengths, charges and moments are r²SCAN's. A route is a chain of hops that carries Re on without end, at least partly along the named direction, and its migration barrier is its highest point over that defect's lowest form. A guest and its vacancy or extra atom travel together, within about half the cell's width, so routes on which they part are left out. Each activation energy counts from the lowest state in its own cell, so where the interface binds the mover it can have a higher one than the crystal and still carry more. An activation energy adds the cost of forming that defect from the lowest state of Re in the same cell, with the host's atoms taken from or given to the perfect crystal.", "known_errors": "In random cases without a gap, a second search, twice as hard and on another potential, changed the easiest direction's value by 0.03 eV on average (2% of the mean value), and by over 0.1 eV in 4 of 32, and the other direction's by 0.02 eV on average (1% of the mean value), and by over 0.1 eV in 3 of 32. In tests, mostly of metals' grain boundaries, a new search in a cell of about twice the area changed the easiest direction's value by 0.15 eV on average (8% of the mean value), and by over 0.1 eV in 7 of 12, and the other direction's by 0.13 eV on average (6% of the mean value), and by over 0.1 eV in 3 of 11. One ordered boundary or interface at 0 K isn't a real one, which is more disordered and has many routes.", "lab_check": "This sort missed its lab check, of activation energies along wires' interfaces. Differences between liners or caps were off by 0.39 eV, or 128% of their measured size. Real liners and caps are often amorphous, and ours are crystals.", "clean_interface": {"method": "r²SCAN", "surface_cells_of_wire_and_partner": [16, 13], "angle_between_their_shortest_lattice_vectors_deg": 13.9, "wire_strain_percent": 0, "partner_principal_strains_percent": [0.3, 0.3], "wire_thickness_A": 12.9, "partner_thickness_A": 9.5, "wire_atoms_in_a_full_layer": 16, "wire_atoms_added_at_the_interface": 0, "wires_outer_layers": [{"atoms": 16, "spacing_from_the_partners_first_layer_A": 2.24}], "pairs_across_the_interface": {"Ru-N": {"shortest_A": 3.45}, "Ru-Ti": {"shortest_A": 2.41, "within_3.67_A": {"pairs_per_nm2": 53.3, "mean_A": 2.99}}}, "work_of_separation_J_m2": 5.19, "work_of_parting_one_layer_within_the_wire_J_m2": 4.95, "found_by": "learned potentials' searches over translations and the number of the wire's atoms, with the lowest forms relaxed in r²SCAN. The orientation and termination were chosen, and the interface was kept sharp."}, "in_the_perfect_crystal": [{"defect": "Re on a site", "searched": {"PET-MAD": {"starts": 5, "forms": 1}, "r²SCAN": {"forms": 1}}, "forms": [{"form": "A", "Re": {"neighbours_A": {"Ru": [2.64, 2.64, 2.64, 2.64, 2.64, 2.64, 2.71, 2.71, 2.71, 2.71, 2.71, 2.71]}, "next_atom_beyond_those_A": 3.78, "Voronoi_volume_A3": 13.5, "from_the_nearest_Ru_site_A": 0.0, "Bader_charge_e": 0.35}, "over_the_lowest_form_eV": {"r²SCAN": 0.0}}], "lowest_form_over_the_lowest_state_of_Re_here_eV": {"r²SCAN": 0.0, "PBEsol": 0.0, "RPBE": 0.0}}, {"defect": "Re in place of Ru, with one Ru vacancy", "searched": {"PET-MAD": {"starts": 40, "forms": 13, "paths": 31}, "r²SCAN": {"forms": 12, "paths": 2, "further_tops_looked_at": 2}}, "forms": [{"form": "A", "Re": {"neighbours_A": {"Ru": [2.64, 2.64, 2.64, 2.64, 2.64, 2.65, 2.71, 2.71, 2.71, 2.71, 2.72, 2.72]}, "next_atom_beyond_those_A": 3.77, "Voronoi_volume_A3": 13.6, "from_the_nearest_Ru_site_A": 0.0, "Bader_charge_e": 0.38}, "emptiest_Ru_site_before_it_was_emptied": {"neighbours_A": {"Ru": [2.64, 2.64, 2.64, 2.64, 2.64, 2.64, 2.7, 2.7, 2.7, 2.7, 2.7, 2.7]}, "next_atom_beyond_those_A": 3.78, "Voronoi_volume_A3": 13.5}, "nearest_atom_to_that_site_now_A": 2.61, "Re_to_that_A": 5.41, "over_the_lowest_form_eV": {"r²SCAN": 0.0}}, {"form": "B", "Re": {"neighbours_A": {"Ru": [2.64, 2.64, 2.64, 2.65, 2.65, 2.66, 2.69, 2.7, 2.71, 2.71, 2.71, 2.72]}, "next_atom_beyond_those_A": 3.77, "Voronoi_volume_A3": 13.5, "from_the_nearest_Ru_site_A": 0.02, "Bader_charge_e": 0.36}, "emptiest_Ru_site_before_it_was_emptied": {"neighbours_A": {"Ru": [2.64, 2.64, 2.64, 2.64, 2.64, 2.64, 2.7, 2.7, 2.7, 2.7, 2.7, 2.7]}, "next_atom_beyond_those_A": 3.78, "Voronoi_volume_A3": 13.5}, "nearest_atom_to_that_site_now_A": 2.6, "Re_to_that_A": 5.03, "over_the_lowest_form_eV": {"r²SCAN": 0.01}}, {"form": "C", "Re": {"neighbours_A": {"Ru": [2.63, 2.63, 2.64, 2.64, 2.64, 2.65, 2.71, 2.71, 2.71, 2.71, 2.71, 2.72]}, "next_atom_beyond_those_A": 3.78, "Voronoi_volume_A3": 13.5, "from_the_nearest_Ru_site_A": 0.02, "Bader_charge_e": 0.34}, "emptiest_Ru_site_before_it_was_emptied": {"neighbours_A": {"Ru": [2.64, 2.64, 2.64, 2.64, 2.64, 2.64, 2.7, 2.7, 2.7, 2.7, 2.7, 2.7]}, "next_atom_beyond_those_A": 3.78, "Voronoi_volume_A3": 13.5}, "nearest_atom_to_that_site_now_A": 2.61, "Re_to_that_A": 3.76, "over_the_lowest_form_eV": {"r²SCAN": 0.04}}, {"form": "D", "Re": {"neighbours_A": {"Ru": [2.63, 2.63, 2.63, 2.63, 2.65, 2.65, 2.65, 2.71, 2.71, 2.75, 2.75]}, "next_atom_beyond_those_A": 3.74, "Voronoi_volume_A3": 14.6, "from_the_nearest_Ru_site_A": 0.05, "Bader_charge_e": 0.34}, "emptiest_Ru_site_before_it_was_emptied": {"neighbours_A": {"Ru": [2.64, 2.64, 2.64, 2.64, 2.64, 2.64, 2.7, 2.7, 2.7, 2.7, 2.7, 2.7]}, "next_atom_beyond_those_A": 3.78, "Voronoi_volume_A3": 13.5}, "nearest_atom_to_that_site_now_A": 2.6, "Re_to_that_A": 2.6, "over_the_lowest_form_eV": {"r²SCAN": 0.08}}], "lowest_form_over_the_lowest_state_of_Re_here_eV": {"r²SCAN": 2.83, "PBEsol": 3.06, "RPBE": 2.67}, "main_hops": [{"hop": 1, "between_forms": ["D", "D"], "atoms_that_move_A": [["Re", 2.55]], "Re_at_the_top": {"neighbours_A": {"Ru": [2.45, 2.45, 2.45, 2.45]}, "next_atom_beyond_those_A": 2.97, "Voronoi_volume_A3": 17.2, "Bader_charge_e": 0.36}, "top_over_its_two_ends_eV": {"r²SCAN": [2.37, 2.37]}, "top_over_the_lowest_form_eV": {"r²SCAN": 2.45}}, {"hop": 2, "between_forms": ["D", "one that isn't listed"], "atoms_that_move_A": [["Ru", 2.58]], "Ru_at_the_top": {"neighbours_A": {"Re": [2.43], "Ru": [2.46, 2.46, 2.49]}, "next_atom_beyond_those_A": 2.93, "Voronoi_volume_A3": 17.3, "Bader_charge_e": 0.02}, "top_over_the_lowest_form_eV": {"r²SCAN": 2.46}}], "lowest_route_in_any_direction": {"hops_in_a_repeat": 6, "repeat_A": 4.26, "highest_hop": 2, "migration_barrier_eV": {"r²SCAN": 2.46, "PBEsol": 2.54, "RPBE": 2.28}}}, {"defect": "Re as an interstitial, or on a site beside an interstitial Ru atom", "not_calculated": "The learned potential put this defect's forms, and any routes that it found, over 1 eV above another's."}], "at_the_interface": [{"defect": "Re on a site", "searched": {"PET-MAD": {"starts": 28, "forms": 12}, "r²SCAN": {"forms": 9}}, "forms": [{"form": "A", "Re": {"height_A": -3.2, "neighbours_A": {"Ru": [2.63, 2.63, 2.63, 2.66, 2.66, 2.66, 2.7, 2.7, 2.7, 2.7, 2.7, 2.7]}, "next_atom_beyond_those_A": 3.79, "Voronoi_volume_A3": 13.5, "from_the_nearest_Ru_site_A": 0.02, "Bader_charge_e": 0.37}, "over_the_lowest_form_eV": {"r²SCAN": 0.0}}, {"form": "B", "Re": {"height_A": -3.23, "neighbours_A": {"Ru": [2.61, 2.63, 2.64, 2.65, 2.67, 2.68, 2.69, 2.69, 2.7, 2.7, 2.71, 2.73]}, "next_atom_beyond_those_A": 3.75, "Voronoi_volume_A3": 13.5, "from_the_nearest_Ru_site_A": 0.02, "Bader_charge_e": 0.37}, "over_the_lowest_form_eV": {"r²SCAN": 0.03}}, {"form": "C", "Re": {"height_A": -3.25, "neighbours_A": {"Ru": [2.58, 2.63, 2.63, 2.63, 2.64, 2.65, 2.69, 2.69, 2.71, 2.72, 2.72, 2.73]}, "next_atom_beyond_those_A": 3.7, "Voronoi_volume_A3": 13.4, "from_the_nearest_Ru_site_A": 0.01, "Bader_charge_e": 0.37}, "over_the_lowest_form_eV": {"r²SCAN": 0.08}}], "lowest_form_over_the_lowest_state_of_Re_here_eV": {"r²SCAN": 0.0, "PBEsol": 0.0, "RPBE": 0.0}}, {"defect": "Re in place of Ru, with one Ru vacancy", "searched": {"PET-MAD": {"starts": 292, "forms": 262, "paths": 215}, "r²SCAN": {"forms": 17, "paths": 7, "further_tops_looked_at": 2}}, "forms": [{"form": "A", "Re": {"height_A": -3.22, "neighbours_A": {"Ru": [2.62, 2.63, 2.64, 2.64, 2.67, 2.67, 2.69, 2.7, 2.7, 2.7, 2.72, 2.76]}, "next_atom_beyond_those_A": 3.74, "Voronoi_volume_A3": 13.6, "from_the_nearest_Ru_site_A": 0.07, "Bader_charge_e": 0.37}, "emptiest_Ru_site_before_it_was_emptied": {"height_A": -1.21, "neighbours_A": {"Ti": [2.41], "Ru": [2.59, 2.59, 2.63, 2.67, 2.67, 2.68, 2.68, 2.69, 2.75]}, "next_atom_beyond_those_A": 3.48, "Voronoi_volume_A3": 14.1}, "nearest_atom_to_that_site_now_A": 2.18, "Re_to_that_A": 4.5, "over_the_lowest_form_eV": {"r²SCAN": 0.0}}, {"form": "B", "Re": {"height_A": -3.22, "neighbours_A": {"Ru": [2.61, 2.63, 2.64, 2.64, 2.65, 2.67, 2.7, 2.71, 2.71, 2.72, 2.72, 2.73]}, "next_atom_beyond_those_A": 3.69, "Voronoi_volume_A3": 13.6, "from_the_nearest_Ru_site_A": 0.07, "Bader_charge_e": 0.36}, "emptiest_Ru_site_before_it_was_emptied": {"height_A": -1.21, "neighbours_A": {"Ti": [2.41], "Ru": [2.59, 2.59, 2.63, 2.67, 2.67, 2.68, 2.68, 2.69, 2.75]}, "next_atom_beyond_those_A": 3.48, "Voronoi_volume_A3": 14.1}, "nearest_atom_to_that_site_now_A": 2.18, "Re_to_that_A": 4.56, "over_the_lowest_form_eV": {"r²SCAN": 0.03}}, {"form": "C", "Re": {"height_A": -1.16, "neighbours_A": {"Ru": [2.57, 2.6, 2.62, 2.65, 2.68, 2.69, 2.73, 2.81], "Ti": [2.83, 2.83, 2.93]}, "next_atom_beyond_those_A": 3.51, "Voronoi_volume_A3": 15.5, "from_the_nearest_Ru_site_A": 0.1, "Bader_charge_e": -0.29}, "emptiest_Ru_site_before_it_was_emptied": {"height_A": -1.11, "neighbours_A": {"Ti": [2.54, 2.89], "Ru": [2.63, 2.64, 2.64, 2.64, 2.66, 2.69, 2.73, 2.75, 2.8]}, "next_atom_beyond_those_A": 3.24, "Voronoi_volume_A3": 14.2}, "nearest_atom_to_that_site_now_A": 2.43, "Re_to_that_A": 2.57, "over_the_lowest_form_eV": {"r²SCAN": 0.98}}, {"form": "D", "Re": {"height_A": -1.18, "neighbours_A": {"Ru": [2.55, 2.59, 2.64, 2.65, 2.65, 2.67, 2.83, 2.84], "Ti": [2.63, 2.9]}, "next_atom_beyond_those_A": 3.33, "Voronoi_volume_A3": 15.7, "from_the_nearest_Ru_site_A": 0.1, "Bader_charge_e": -0.26}, "emptiest_Ru_site_before_it_was_emptied": {"height_A": -1.12, "neighbours_A": {"Ru": [2.64, 2.64, 2.64, 2.64, 2.64, 2.64, 2.73, 2.73, 2.73], "Ti": [2.83, 2.83, 2.83]}, "next_atom_beyond_those_A": 3.45, "Voronoi_volume_A3": 14.0}, "nearest_atom_to_that_site_now_A": 2.58, "Re_to_that_A": 2.58, "over_the_lowest_form_eV": {"r²SCAN": 1.14}}], "lowest_form_over_the_lowest_state_of_Re_here_eV": {"r²SCAN": 1.71, "PBEsol": 1.84, "RPBE": 1.6}, "main_hops": [{"hop": 1, "between_forms": ["one that isn't listed", "C"], "atoms_that_move_A": [["Ru", 2.57]], "Ru_at_the_top": {"height_A": -0.96, "neighbours_A": {"Ti": [2.33], "Ru": [2.52, 2.53], "Re": [2.53]}, "next_atom_beyond_those_A": 2.97, "Voronoi_volume_A3": 17.6, "Bader_charge_e": -0.6}, "top_over_the_lowest_form_eV": {"r²SCAN": 2.71}}, {"hop": 2, "between_forms": ["C", "D"], "atoms_that_move_A": [["Re", 2.5]], "Re_at_the_top": {"height_A": -1.04, "neighbours_A": {"Ru": [2.46, 2.48, 2.53, 2.92, 2.93], "Ti": [2.55, 2.9, 2.93]}, "next_atom_beyond_those_A": 3.44, "Voronoi_volume_A3": 17.6, "Bader_charge_e": -0.45}, "top_over_its_two_ends_eV": {"r²SCAN": [1.83, 1.67]}, "top_over_the_lowest_form_eV": {"r²SCAN": 2.82}}], "lowest_route_along_[2-1-10]": {"hops_in_a_repeat": 18, "repeat_A": {"[2-1-10]": 5.41, "[01-10]": 9.37}, "highest_hop": 2, "migration_barrier_eV": {"r²SCAN": 2.82, "PBEsol": 2.91, "RPBE": 2.68}}, "lowest_route_along_[01-10]": {"hops_in_a_repeat": 18, "repeat_A": {"[2-1-10]": 5.41, "[01-10]": 9.37}, "highest_hop": 2, "migration_barrier_eV": {"r²SCAN": 2.82, "PBEsol": 2.91, "RPBE": 2.68}}}, {"defect": "Re as an interstitial, or on a site beside an interstitial Ru atom", "not_calculated": "The learned potential put this defect's forms, and any routes that it found, over 1 eV above another's."}], "result": {"in the perfect crystal": {"carried_in_r²SCAN_by": "Re in place of Ru, with one Ru vacancy", "activation_energy_eV": {"r²SCAN": 5.3, "PBEsol": 5.6, "RPBE": 4.95}}, "along [2-1-10]": {"carried_in_r²SCAN_by": "Re in place of Ru, with one Ru vacancy", "activation_energy_eV": {"r²SCAN": 4.52, "PBEsol": 4.75, "RPBE": 4.28}}, "along [01-10]": {"carried_in_r²SCAN_by": "Re in place of Ru, with one Ru vacancy", "activation_energy_eV": {"r²SCAN": 4.52, "PBEsol": 4.75, "RPBE": 4.28}}, "segregation_energy_eV_negative_if_bound": {"r²SCAN": -0.06, "PBEsol": -0.06, "RPBE": -0.05}, "easiest_top_over_the_lowest_state_in_the_perfect_crystal_eV": {"r²SCAN": 4.46, "PBEsol": 4.69, "RPBE": 4.23}, "easiest_direction_less_the_perfect_crystal_eV": {"r²SCAN": -0.77, "PBEsol": -0.85, "RPBE": -0.66}, "agreement": "The methods agree on the sign. In r²SCAN, PBEsol and RPBE the activation energy is lower along the interface. They span 0.19 eV, or 22% of the largest.", "with_the_segregation_energy_counted": {"about": "That difference plus the segregation energy is the change in the activation energy of the flux of Re, while it's dilute and in equilibrium with the perfect crystal. A strongly bound one soon fills its sites, and then gains less.", "easiest_direction_less_the_perfect_crystal_eV": {"r²SCAN": -0.83, "PBEsol": -0.91, "RPBE": -0.71}, "agreement": "The methods agree on the sign. In r²SCAN, PBEsol and RPBE that flux has a lower activation energy along the interface. They span 0.20 eV, or 22% of the largest."}, "log10_rates": {"about": "The common logarithm of (kT/h) exp(−E/kT), per second, with that activation energy as E. The prefactor is assumed, and entropies and correlation are left out, so it may be off by a few powers of ten.", "at_100_C": {"easiest direction": {"r²SCAN": -48.2, "PBEsol": -51.3, "RPBE": -44.9, "spread": 6.4}, "perfect crystal": {"r²SCAN": -58.7, "PBEsol": -62.7, "RPBE": -54.0, "spread": 8.7}}, "at_400_C": {"easiest direction": {"r²SCAN": -20.7, "PBEsol": -22.4, "RPBE": -18.9, "spread": 3.5}, "perfect crystal": {"r²SCAN": -26.5, "PBEsol": -28.8, "RPBE": -23.9, "spread": 4.9}}}}, "structures": {"of": "Re in place of Ru, with one Ru vacancy, at the interface, relaxed in r²SCAN", "cell_A": [[10.8172, 0.0, 0.0], [-5.4086, 9.368, 0.0], [5.4086, -3.1227, 22.3658]], "interface_at_z_A": 11.18, "symbols": "N N N N N N N N N N N N N Ti Ti Ti Ti Ti Ti Ti Ti Ti Ti Ti Ti Ti Ru Ru Ru Ru Ru Ru Ru Ru Ru Ru Ru Ru Ru Ru Ru Ru Ti Ti Ti Ti Ti Ti Ti Ti Ti Ti Ti Ti Ti N N N N N N N N N N N N N Ti Ti Ti Ti Ti Ti Ti Ti Ti Ti Ti Ti Ti N N N N N N N N N N N N N Ti Ti Ti Ti Ti Ti Ti Ti Ti Ti Ti Ti Ti Ru Ru Ru Ru Ru Ru Ru Ru Ru Ru Ru Ru Ru Ru Ru Ru Ru Ru Ru Ru Ru Ru Ru Ru Ru Ru Ru Ru Ru Ru Ru Ru Ru Ru Ru Ru Ru Ru Ru Ru Ru Ru Ru Ru Ru Ru Ru Ru Ru Ru Ru Ru Ru Ru Ru Ru Ru Ru Ru Ru Ru Ru Ru Ru Ru Ru Ru Ru Ru Ru Ru Ru Ru Ru Ru Ru Ru Ru Re", "lowest_form_A": [[9.99, 3.34, 18.35], [12.06, 1.21, 18.32], [2.09, 4.08, 18.36], [14.12, -0.96, 18.36], [4.12, 1.94, 18.35], [5.0, 4.84, 18.37], [0.02, 6.22, 18.4], [6.19, -0.24, 18.4], [7.04, 2.65, 18.37], [7.91, 5.51, 18.37], [8.33, -2.35, 18.4], [9.15, 0.51, 18.36], [11.24, -1.65, 18.35], [8.7, 2.21, 19.55], [10.82, 0.04, 19.5], [11.66, 2.86, 19.5], [12.87, -2.19, 19.55], [2.87, 0.72, 19.5], [3.78, 3.61, 19.55], [9.57, 5.0, 19.54], [4.91, -1.5, 19.53], [5.77, 1.47, 19.54], [6.65, 4.33, 19.54], [1.76, 5.74, 19.53], [7.88, -0.61, 19.53], [4.61, 6.52, 19.54], [1.18, 5.91, 21.86], [5.34, -1.08, 21.86], [3.97, 1.2, 21.75], [2.53, 3.52, 21.76], [3.86, 5.81, 21.76], [8.02, -1.2, 21.86], [6.76, 1.18, 21.76], [5.32, 3.51, 21.74], [6.6, 5.89, 21.74], [10.68, -1.15, 21.75], [9.41, 1.17, 21.76], [8.02, 3.59, 21.74], [9.32, 6.0, 21.76], [13.42, -1.06, 21.76], [12.06, 1.21, 21.77], [10.7, 3.58, 21.75], [7.52, 7.16, 12.29], [9.51, 5.02, 12.29], [4.99, -1.44, 12.31], [0.7, 2.86, 12.28], [1.61, 5.77, 12.34], [7.86, -0.75, 12.33], [2.92, 0.74, 12.09], [3.69, 3.63, 12.27], [4.57, 6.43, 12.28], [10.78, -0.12, 12.32], [5.81, 1.48, 12.26], [6.64, 4.31, 12.31], [8.68, 2.13, 12.3], [-1.66, 6.71, 13.48], [0.38, 4.55, 13.47], [1.22, 7.44, 13.51], [2.45, 2.38, 13.39], [3.29, 5.29, 13.48], [9.53, -1.24, 13.49], [4.53, 0.26, 13.41], [5.36, 3.14, 13.45], [6.24, 5.99, 13.47], [12.49, -0.5, 13.4], [7.44, 0.93, 13.48], [8.29, 3.81, 13.47], [10.35, 1.62, 13.44], [7.9, 5.51, 14.68], [9.96, 3.34, 14.67], [-0.01, 6.23, 14.68], [12.06, 1.18, 14.61], [2.05, 4.07, 14.65], [2.89, 6.96, 14.68], [3.3, -0.96, 14.63], [4.12, 1.91, 14.62], [4.96, 4.81, 14.67], [11.22, -1.7, 14.67], [6.2, -0.25, 14.67], [7.03, 2.62, 14.68], [9.12, 0.47, 14.67], [9.56, 5.03, 15.92], [11.63, 2.87, 15.89], [1.65, 5.76, 15.93], [2.89, 0.72, 15.88], [3.72, 3.6, 15.9], [4.57, 6.49, 15.92], [4.97, -1.44, 15.92], [5.79, 1.44, 15.91], [6.64, 4.32, 15.92], [12.89, -2.16, 15.9], [7.88, -0.72, 15.93], [8.71, 2.15, 15.91], [10.81, -0.0, 15.89], [8.31, 3.83, 17.16], [10.39, 1.67, 17.15], [0.41, 4.56, 17.17], [12.48, -0.48, 17.14], [2.48, 2.41, 17.14], [3.32, 5.3, 17.16], [9.15, 6.72, 17.16], [4.56, 0.24, 17.16], [5.38, 3.13, 17.15], [6.24, 6.02, 17.16], [6.64, -1.92, 17.2], [7.46, 0.97, 17.16], [9.56, -1.19, 17.17], [10.7, 0.46, 1.59], [9.37, 2.79, 1.56], [8.02, 5.12, 1.53], [6.65, 7.47, 1.56], [2.6, 0.41, 1.6], [1.28, 2.79, 1.59], [-0.07, 5.12, 1.54], [-1.45, 7.44, 1.54], [5.29, 0.42, 1.54], [3.96, 2.77, 1.55], [2.62, 5.14, 1.54], [1.25, 7.47, 1.51], [7.99, 0.45, 1.54], [6.65, 2.78, 1.53], [5.31, 5.14, 1.53], [3.95, 7.49, 1.54], [9.36, -0.32, 3.66], [8.02, 2.02, 3.66], [6.67, 4.36, 3.65], [5.31, 6.7, 3.66], [1.25, -0.34, 3.68], [-0.09, 2.02, 3.69], [-1.44, 4.36, 3.66], [-2.8, 6.69, 3.66], [3.98, -0.35, 3.66], [2.63, 2.01, 3.68], [1.27, 4.37, 3.66], [-0.08, 6.7, 3.65], [6.67, -0.34, 3.65], [5.33, 2.0, 3.66], [3.97, 4.36, 3.65], [2.61, 6.7, 3.64], [8.03, 0.47, 5.83], [6.69, 2.81, 5.83], [5.33, 5.14, 5.84], [3.98, 7.49, 5.84], [10.74, 0.46, 5.82], [9.38, 2.82, 5.83], [8.03, 5.15, 5.83], [6.67, 7.49, 5.83], [2.63, 0.45, 5.8], [1.28, 2.81, 5.8], [-0.08, 5.16, 5.83], [-1.44, 7.49, 5.83], [5.33, 0.45, 5.83], [3.99, 2.8, 5.82], [2.63, 5.15, 5.83], [1.27, 7.49, 5.83], [9.41, -0.3, 7.94], [8.07, 2.05, 7.94], [6.69, 4.37, 7.96], [12.12, -0.29, 7.94], [10.76, 2.06, 7.92], [9.38, 4.4, 7.94], [8.01, 6.73, 7.96], [3.94, -0.28, 7.94], [2.65, 1.98, 7.89], [1.28, 4.39, 7.93], [-0.08, 6.73, 7.94], [6.71, -0.31, 7.94], [5.37, 2.02, 7.95], [3.98, 4.35, 7.93], [2.63, 6.7, 7.94], [8.11, 0.5, 10.08], [6.75, 2.81, 10.1], [5.31, 5.1, 10.1], [3.92, 7.54, 10.07], [10.79, 0.56, 10.03], [9.46, 2.9, 10.09], [8.0, 5.2, 10.11], [6.59, 7.56, 10.09], [1.4, 2.82, 9.98], [-0.02, 5.22, 10.08], [-1.47, 7.54, 10.08], [5.35, 0.4, 10.06], [4.01, 2.66, 10.06], [2.64, 5.17, 10.08], [1.3, 7.49, 10.06], [5.33, 6.69, 7.96]], "top_of_the_easiest_route_A": [[9.99, 3.34, 18.35], [12.06, 1.21, 18.32], [2.09, 4.08, 18.36], [14.12, -0.96, 18.36], [4.12, 1.94, 18.35], [5.0, 4.84, 18.37], [0.02, 6.22, 18.4], [6.19, -0.24, 18.4], [7.04, 2.65, 18.37], [7.91, 5.51, 18.37], [8.33, -2.35, 18.4], [9.15, 0.51, 18.36], [11.24, -1.65, 18.35], [8.7, 2.21, 19.55], [10.82, 0.04, 19.5], [11.66, 2.86, 19.5], [12.87, -2.19, 19.55], [2.87, 0.72, 19.5], [3.78, 3.61, 19.55], [9.57, 5.0, 19.54], [4.91, -1.5, 19.53], [5.77, 1.47, 19.54], [6.65, 4.33, 19.54], [1.76, 5.74, 19.53], [7.88, -0.61, 19.53], [4.61, 6.52, 19.54], [1.18, 5.91, 21.86], [5.34, -1.08, 21.86], [3.97, 1.2, 21.75], [2.53, 3.52, 21.76], [3.86, 5.81, 21.76], [8.02, -1.2, 21.86], [6.76, 1.18, 21.76], [5.32, 3.51, 21.74], [6.6, 5.89, 21.74], [10.68, -1.15, 21.75], [9.41, 1.17, 21.76], [8.02, 3.59, 21.74], [9.32, 6.0, 21.76], [13.42, -1.06, 21.76], [12.06, 1.21, 21.77], [10.7, 3.58, 21.75], [7.5, 7.21, 12.3], [9.52, 5.09, 12.27], [5.02, -1.42, 12.27], [0.74, 2.96, 12.31], [1.64, 5.83, 12.32], [7.89, -0.71, 12.39], [2.98, 0.82, 12.31], [3.73, 3.66, 12.28], [4.53, 6.49, 12.15], [10.85, -0.03, 12.32], [5.85, 1.49, 12.28], [6.64, 4.36, 12.3], [8.7, 2.18, 12.31], [-1.65, 6.75, 13.48], [0.39, 4.6, 13.48], [1.23, 7.47, 13.5], [2.47, 2.46, 13.44], [3.31, 5.34, 13.46], [9.57, -1.19, 13.44], [4.58, 0.26, 13.47], [5.39, 3.17, 13.46], [6.23, 6.04, 13.44], [12.52, -0.45, 13.44], [7.46, 0.99, 13.51], [8.3, 3.86, 13.46], [10.38, 1.68, 13.45], [7.91, 5.54, 14.68], [9.97, 3.38, 14.68], [-0.0, 6.26, 14.68], [12.06, 1.23, 14.64], [2.07, 4.11, 14.67], [2.91, 7.0, 14.68], [3.32, -0.94, 14.66], [4.15, 1.96, 14.68], [4.98, 4.86, 14.66], [11.23, -1.67, 14.66], [6.21, -0.22, 14.68], [7.04, 2.66, 14.68], [9.15, 0.51, 14.68], [9.56, 5.06, 15.92], [11.64, 2.9, 15.9], [1.66, 5.79, 15.93], [2.91, 0.74, 15.9], [3.74, 3.63, 15.91], [4.58, 6.51, 15.91], [4.99, -1.43, 15.93], [5.8, 1.46, 15.92], [6.64, 4.35, 15.91], [12.9, -2.15, 15.91], [7.89, -0.7, 15.94], [8.72, 2.18, 15.91], [10.81, 0.01, 15.9], [8.31, 3.84, 17.15], [10.39, 1.68, 17.15], [0.41, 4.58, 17.17], [12.48, -0.47, 17.15], [2.48, 2.42, 17.15], [3.33, 5.31, 17.16], [9.15, 6.73, 17.16], [4.56, 0.25, 17.17], [5.38, 3.15, 17.15], [6.25, 6.03, 17.15], [6.65, -1.91, 17.2], [7.47, 0.97, 17.16], [9.56, -1.18, 17.16], [10.68, 0.43, 1.59], [9.36, 2.77, 1.55], [8.01, 5.1, 1.52], [6.64, 7.44, 1.55], [2.59, 0.39, 1.59], [1.27, 2.77, 1.59], [-0.08, 5.1, 1.53], [-1.46, 7.42, 1.53], [5.28, 0.39, 1.54], [3.95, 2.75, 1.55], [2.62, 5.12, 1.53], [1.24, 7.44, 1.52], [7.98, 0.42, 1.53], [6.64, 2.75, 1.52], [5.3, 5.11, 1.52], [3.93, 7.47, 1.54], [9.33, -0.36, 3.67], [8.0, 1.98, 3.65], [6.65, 4.31, 3.64], [5.29, 6.65, 3.64], [1.23, -0.38, 3.68], [-0.11, 1.98, 3.68], [-1.45, 4.32, 3.65], [-2.82, 6.65, 3.65], [3.96, -0.4, 3.67], [2.61, 1.96, 3.68], [1.25, 4.32, 3.66], [-0.11, 6.65, 3.64], [6.65, -0.38, 3.66], [5.3, 1.96, 3.65], [3.96, 4.31, 3.65], [2.59, 6.66, 3.64], [8.0, 0.41, 5.83], [6.66, 2.74, 5.82], [5.3, 5.07, 5.82], [3.94, 7.42, 5.81], [10.69, 0.39, 5.81], [9.35, 2.76, 5.82], [8.0, 5.08, 5.82], [6.63, 7.41, 5.82], [2.6, 0.38, 5.81], [1.25, 2.75, 5.8], [-0.11, 5.1, 5.83], [-1.46, 7.42, 5.82], [5.32, 0.38, 5.83], [3.98, 2.73, 5.82], [2.61, 5.05, 5.77], [1.24, 7.42, 5.81], [9.32, -0.42, 7.98], [8.03, 2.0, 7.94], [6.65, 4.3, 7.95], [5.24, 6.62, 7.92], [12.02, -0.4, 7.9], [10.7, 1.98, 7.88], [9.36, 4.34, 7.92], [7.97, 6.63, 7.92], [3.94, -0.4, 7.94], [2.62, 1.93, 7.88], [1.25, 4.29, 7.93], [-0.1, 6.69, 7.96], [6.7, -0.43, 7.99], [5.34, 1.93, 7.92], [3.96, 4.25, 7.94], [2.6, 6.58, 7.84], [8.04, 0.58, 10.13], [6.69, 2.78, 10.09], [5.26, 5.04, 10.1], [10.67, 0.47, 9.99], [9.49, 2.91, 10.1], [7.97, 5.12, 10.08], [6.52, 7.45, 10.06], [2.53, 0.34, 9.98], [1.3, 2.68, 9.97], [0.0, 5.22, 10.08], [-1.62, 7.43, 10.08], [5.34, 0.22, 10.1], [4.02, 2.54, 10.1], [2.62, 4.94, 10.09], [2.63, 7.46, 10.14]]}, "run_times": ["search for forms and paths on the learned potential PET-MAD, 16 runs (95 to 187 atoms): 2 to 2,117 s each on 8 vCPUs (AMD EPYC, Intel Xeon).", "search for forms and paths on the learned potential PET-MAD, 2 runs (186 to 188 atoms): 1,741 to 12,400 s each on 16 vCPUs (AMD EPYC, Intel Xeon).", "force constants on the learned potential PET-MAD, from which DFT's optimiser starts, 13 runs (186 to 187 atoms): 67 to 442 s each on 8 vCPUs (AMD EPYC, Intel Xeon).", "r²SCAN relaxations of forms, paths and saddles in the DFT code, 13 runs (186 to 187 atoms): 19 to 159 s each on one H100.", "r²SCAN single point, with a search for lower electronic states, in the DFT code, 9 runs (186 to 187 atoms): 77 to 124 s each on one H100.", "PBEsol stresses of the perfect crystal, for its lattice, in the DFT code (2 atoms): 13 s on 16 vCPUs (AMD EPYC).", "PBEsol single point, with a search for lower electronic states, in the DFT code, 5 runs (186 to 187 atoms): 41 to 72 s each on one H100.", "RPBE stresses of the perfect crystal, for its lattice, in the DFT code (2 atoms): 13 s on 16 vCPUs (AMD EPYC).", "RPBE single point, with a search for lower electronic states, in the DFT code, 5 runs (186 to 187 atoms): 43 to 79 s each on one H100.", "r²SCAN single point, with a search for lower electronic states, in the DFT code (187 atoms): 119 s on one H200.", "PBEsol single point, with a search for lower electronic states, in the DFT code (187 atoms): 71 s on one H200.", "RPBE single point, with a search for lower electronic states, in the DFT code (187 atoms): 74 s on one H200.", "r²SCAN relaxations of forms, paths and saddles in the DFT code, 15 runs (95 to 96 atoms): 291 to 1,117 s each on 8 vCPUs (AMD EPYC 9755).", "r²SCAN single point, with a search for lower electronic states, in the DFT code, 8 runs (95 to 96 atoms): 584 to 1,716 s each on 8 vCPUs (AMD EPYC, AMD EPYC 9755).", "PBEsol single point, with a search for lower electronic states, in the DFT code, 6 runs (95 to 96 atoms): 355 to 708 s each on 8 vCPUs (AMD EPYC, AMD EPYC 9755).", "RPBE single point, with a search for lower electronic states, in the DFT code, 6 runs (95 to 96 atoms): 338 to 778 s each on 8 vCPUs (AMD EPYC, AMD EPYC 9755)."]}